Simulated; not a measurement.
{"formula": "BaPt4Al6", "space_group": "P-6m2", "property": "Bader charges", "method": {"name": "r²SCAN, with Bader's analysis of the density", "program": "our DFT code", "known_error": "In our tests on over 100 crystals, our DFT code's and VASP's mean charges of an element differed by 0.01 e in the median, and by about 0.3 e at most, in perchlorates, where our DFT code's match a calculation with all the electrons."}, "notes": ["Sites are numbered by element in the order of the structure's list, and are given only where an element's atoms differ by 0.05 e or more.", "A Bader charge is not an oxidation state: in a salt it's usually smaller, and in an alloy it also counts how the atoms share the space.", "Our own script averages the atoms' charges, and gives any maximum of the density on a bond between two like atoms of a non-metal or metalloid to those atoms.", "Electrons between the atoms, as in an electride, count as an atom's unless the density has a maximum there.", "The values leave out spin–orbit coupling."], "structure": {"cell": {"a": 7.352, "c": 4.124}, "sites": [["Ba", "1a", 0, 0, 0], ["Pt", "1c", "1/3", "2/3", 0], ["Pt", "3k", 0.7948, 0.2052, 0.5], ["Al", "3j", 0.5336, 0.4664, 0], ["Al", "3k", 0.2042, 0.7958, 0.5]], "relaxed_in": "r²SCAN", "starting_structure": "a guess, made by putting other elements into a known structure and scaling its cell"}, "values": {"mean_charges_e": {"Ba": 1.22, "Pt": -3.07, "Al": 1.84}, "charges_of_unlike_sites_e": {"Pt1": -4.36, "Pt2": -2.64, "Al1": 1.87, "Al2": 1.81}, "mean_basin_volumes_Å3": {"Ba": 22.9, "Pt": 31.5, "Al": 7.4}}, "ground_state": {"method": "r²SCAN", "program": "our DFT code", "energy_above_hull_meV_per_atom": 47, "magnetic_order": "none"}, "run_times": {"this_property": ["Our DFT code, r²SCAN single point with Bader charges (11 atoms, 588 k-points): 34 s on 4 vCPUs (AMD EPYC)."]}}